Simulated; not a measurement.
{"formula": "K2LiLuSb2", "space_group": "Ibam", "property": "effective masses", "method": {"name": "r²SCAN+rVV10 without spin–orbit coupling or phonons, as the bare bands' conductivity masses, averaged over each edge's carriers at 300 K", "program": "The DFT code and BoltzTraP2 26.3.1", "known_error": "In our tests against HSE06 with spin–orbit coupling, r²SCAN's mean masses were 8% off for the electrons of 12 semiconductors and 13% off for the holes of nine, which were mostly too light."}, "notes": ["A carrier's mass is the harmonic mean over directions.", "The distance to the next band is the least at one k-point, among the states within 0.1 eV of the edge.", "Spin–orbit coupling on its heavy atoms can change the masses markedly.", "Coordinates of k are in the reciprocal axes of the conventional cell.", "The remaining notes are on the crystal's structure and ground state.", "The gap in r²SCAN+rVV10 is typically 20 to 30% too narrow, by our tests."], "structure": {"cell": {"a": 7.036, "b": 15.982, "c": 7.116}, "sites": [["K", "8j", 0.2201, 0.1769, 0], ["Li", "4a", 0, 0, 0.25], ["Lu", "4b", 0.5, 0, 0.25], ["Sb", "8j", 0.2452, 0.4006, 0]], "relaxed_in": "r²SCAN+rVV10", "starting_structure": "a guess, made by putting other elements into another crystal's structure, and relaxing or resizing it with learned potentials"}, "values": {"electron_mass_mₑ": 1.2, "electron_masses_by_direction_mₑ": {"along c": 0.56, "along a": 2.1, "along b": 4.6}, "electron_density_of_states_mass_mₑ": 2.5, "effective_density_of_conduction_states_at_300_K_per_cm3": 9.7e+19, "conduction_bottom_at": "near k = (0.36, 0.97, 0)", "distance_to_the_next_conduction_band_eV": 0.08, "hole_mass_mₑ": 0.82, "hole_masses_by_direction_mₑ": {"along c": 0.56, "along a": 0.57, "along b": 7.8}, "hole_density_of_states_mass_mₑ": 1.5, "effective_density_of_valence_states_at_300_K_per_cm3": 4.7e+19, "valence_top_at": "near k = (0.48, 0, 0)", "distance_to_the_next_valence_band_eV": 0.58}, "ground_state": {"method": "r²SCAN+rVV10", "program": "dft", "energy_above_hull_meV_per_atom": 11, "magnetic_order": "none"}, "notes_on_the_results": {"notes": ["The remaining notes are on the crystal's structure and ground state.", "The crystal lies 11 meV per atom above another structure of this formula, one from our own calculations in space group P-4m2."]}, "run_times": {"this_property": ["r²SCAN+rVV10 single point with band energies, 5 runs (12 atoms, 32 k-points): from 6 s (bands at 30 k-points) to 21 s (bands at 320 k-points) on 16 vCPUs (AMD EPYC), summing to 74 s.", "r²SCAN+rVV10 single point with band energies (12 atoms, 32 k-points, bands at 2 k-points): 20 s on 4 vCPUs (Intel Xeon).", "BoltzTraP2, band interpolation and Boltzmann transport (12 atoms, 3 bands, 397 irreducible k-points): 3 s on 4 vCPUs (AMD EPYC).", "Together these used 21 vCPU-minutes."]}}